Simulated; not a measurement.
{"series": "Wet etching by water, helped by NH₃, with 3 further water molecules: Si–SiH₃, with OH or F on the centre", "what_changes": "the number of F groups on the centre", "about": "These values are gathered from the members' own records, and the series may have further members that aren't given here. A pair of members is compared in the methods that have both. The methods disagree on it if two put it in opposite orders, each by more than any stated margin, and it's otherwise too close to tell if one is within that margin. Signs are counted likewise. A percentage is null where the mean size is within the margin. Agreement between methods doesn't show that they're right.", "quantities": [{"quantity": "the free-energy barrier at 25 °C, in kJ/mol, as the largest rise from the separate reactants, their complex or an intermediate", "methods_and_checks": ["Each cluster is a free molecule, whose name gives the bond that breaks after a dash, or as atoms 1 and 2 of its SMILES, and one step's rate isn't a film's etch rate. The functionals' values are def2-TZVPD single points by PySCF 2.15.1, in SMD water unless another continuum is named, on B3LYP-D4's structures, which a learned potential proposed, and with B3LYP-D4's vibrations. Any CCSD(T) is Psi4 1.11's DLPNO, with MP2's correction to the basis limit and ωB97M-V's solvation. The separate reactants are the cluster alone, and the etchant with its waters, each at 1 mol/L but for water, which is pure. Every method's barrier is along the path whose top is the lowest found by ωB97M-V, though it may start from a minimum beside that path, and every method's highest free energy is on that same path, which needn't be the lowest by the other methods. These calculations missed their check against measurements. ωB97M-V's barriers are 13 kJ/mol (17%) off on average for molecules in water, and order 49 of 53 clearly different pairs rightly, but its differences are about as far off as the measured ones are large. Against films' etch rates it's 27 kJ/mol (30%) off for Si, Ge and their compounds, and 44 (54%) too low for metals' oxides. It orders only 24 of 35 clear pairs of films rightly, and wrongly makes nitride faster than silica in dilute HF, and Ge slower than Si in H₂O₂.", "Water's own path also runs in such a bath, so a barrier above water's doesn't mean that this etchant slows the step."], "members": [{"member": "Si(OH)₃–SiH₃", "note": "Associative.", "ωB97M-V": 63.0, "PBE0-D3(BJ)": 60.1, "r²SCAN-D4": 52.1, "LC-ωPBE-D3(BJ)": 66.1, "CCSD(T)": 73.4, "ωB97M-V in C-PCM": 66.8}, {"member": "SiF₃–SiH₃", "note": "Associative.", "ωB97M-V": 74.5, "PBE0-D3(BJ)": 72.9, "r²SCAN-D4": 71.9, "LC-ωPBE-D3(BJ)": 91.1, "CCSD(T)": 75.4, "ωB97M-V in C-PCM": 73.9}], "agreement": {"margin": 4.0, "all methods": {"on_each_member's_sign": {"agree": 2, "disagree": 0}, "on_each_pair's_order": {"agree": 0, "disagree": 0, "too_close_to_tell": 1}}, "PBE0-D3(BJ) against ωB97M-V": {"on_each_member's_sign": {"agree": 2, "disagree": 0}, "on_each_pair's_order": {"agree": 1, "disagree": 0}, "mean_difference": -2.25, "mean_absolute_difference_as_percent_of_the_mean_size": 3.3, "mean_absolute_difference_in_changes_between_members_as_percent_of_their_mean_size": 11.3}, "r²SCAN-D4 against ωB97M-V": {"on_each_member's_sign": {"agree": 2, "disagree": 0}, "on_each_pair's_order": {"agree": 1, "disagree": 0}, "mean_difference": -6.75, "mean_absolute_difference_as_percent_of_the_mean_size": 9.8, "mean_absolute_difference_in_changes_between_members_as_percent_of_their_mean_size": 72.2}, "LC-ωPBE-D3(BJ) against ωB97M-V": {"on_each_member's_sign": {"agree": 2, "disagree": 0}, "on_each_pair's_order": {"agree": 1, "disagree": 0}, "mean_difference": 9.85, "mean_absolute_difference_as_percent_of_the_mean_size": 14.3, "mean_absolute_difference_in_changes_between_members_as_percent_of_their_mean_size": 117.4}, "CCSD(T) against ωB97M-V": {"on_each_member's_sign": {"agree": 2, "disagree": 0}, "on_each_pair's_order": {"agree": 0, "disagree": 0, "too_close_to_tell": 1}, "mean_difference": 5.65, "mean_absolute_difference_as_percent_of_the_mean_size": 8.2, "mean_absolute_difference_in_changes_between_members_as_percent_of_their_mean_size": 82.6}, "ωB97M-V in C-PCM against ωB97M-V": {"on_each_member's_sign": {"agree": 2, "disagree": 0}, "on_each_pair's_order": {"agree": 1, "disagree": 0}, "mean_difference": 1.6, "mean_absolute_difference_as_percent_of_the_mean_size": 3.2, "mean_absolute_difference_in_changes_between_members_as_percent_of_their_mean_size": 38.3}}}, {"quantity": "the path's highest free energy above the separate reactants at 25 °C, in kJ/mol", "methods_and_checks": ["Each cluster is a free molecule, whose name gives the bond that breaks after a dash, or as atoms 1 and 2 of its SMILES, and one step's rate isn't a film's etch rate. The functionals' values are def2-TZVPD single points by PySCF 2.15.1, in SMD water unless another continuum is named, on B3LYP-D4's structures, which a learned potential proposed, and with B3LYP-D4's vibrations. Any CCSD(T) is Psi4 1.11's DLPNO, with MP2's correction to the basis limit and ωB97M-V's solvation. The separate reactants are the cluster alone, and the etchant with its waters, each at 1 mol/L but for water, which is pure. Every method's barrier is along the path whose top is the lowest found by ωB97M-V, though it may start from a minimum beside that path, and every method's highest free energy is on that same path, which needn't be the lowest by the other methods. These calculations missed their check against measurements. ωB97M-V's barriers are 13 kJ/mol (17%) off on average for molecules in water, and order 49 of 53 clearly different pairs rightly, but its differences are about as far off as the measured ones are large. Against films' etch rates it's 27 kJ/mol (30%) off for Si, Ge and their compounds, and 44 (54%) too low for metals' oxides. It orders only 24 of 35 clear pairs of films rightly, and wrongly makes nitride faster than silica in dilute HF, and Ge slower than Si in H₂O₂.", "Water's own path also runs in such a bath, so a barrier above water's doesn't mean that this etchant slows the step."], "members": [{"member": "Si(OH)₃–SiH₃", "ωB97M-V": 63.0, "PBE0-D3(BJ)": 60.1, "r²SCAN-D4": 52.1, "LC-ωPBE-D3(BJ)": 66.1, "CCSD(T)": 73.4, "ωB97M-V in C-PCM": 66.8}, {"member": "SiF₃–SiH₃", "ωB97M-V": 43.3, "PBE0-D3(BJ)": 44.2, "r²SCAN-D4": 35.5, "LC-ωPBE-D3(BJ)": 58.3, "CCSD(T)": 56.2, "ωB97M-V in C-PCM": 47.9}], "agreement": {"margin": 4.0, "all methods": {"on_each_member's_sign": {"agree": 2, "disagree": 0}, "on_each_pair's_order": {"agree": 1, "disagree": 0}}, "PBE0-D3(BJ) against ωB97M-V": {"on_each_member's_sign": {"agree": 2, "disagree": 0}, "on_each_pair's_order": {"agree": 1, "disagree": 0}, "mean_difference": -1.0, "mean_absolute_difference_as_percent_of_the_mean_size": 3.6, "mean_absolute_difference_in_changes_between_members_as_percent_of_their_mean_size": 19.3}, "r²SCAN-D4 against ωB97M-V": {"on_each_member's_sign": {"agree": 2, "disagree": 0}, "on_each_pair's_order": {"agree": 1, "disagree": 0}, "mean_difference": -9.35, "mean_absolute_difference_as_percent_of_the_mean_size": 17.6, "mean_absolute_difference_in_changes_between_members_as_percent_of_their_mean_size": 15.7}, "LC-ωPBE-D3(BJ) against ωB97M-V": {"on_each_member's_sign": {"agree": 2, "disagree": 0}, "on_each_pair's_order": {"agree": 1, "disagree": 0}, "mean_difference": 9.05, "mean_absolute_difference_as_percent_of_the_mean_size": 17.0, "mean_absolute_difference_in_changes_between_members_as_percent_of_their_mean_size": 60.4}, "CCSD(T) against ωB97M-V": {"on_each_member's_sign": {"agree": 2, "disagree": 0}, "on_each_pair's_order": {"agree": 1, "disagree": 0}, "mean_difference": 11.7, "mean_absolute_difference_as_percent_of_the_mean_size": 21.9, "mean_absolute_difference_in_changes_between_members_as_percent_of_their_mean_size": 12.7}, "ωB97M-V in C-PCM against ωB97M-V": {"on_each_member's_sign": {"agree": 2, "disagree": 0}, "on_each_pair's_order": {"agree": 1, "disagree": 0}, "mean_difference": 4.2, "mean_absolute_difference_as_percent_of_the_mean_size": 7.9, "mean_absolute_difference_in_changes_between_members_as_percent_of_their_mean_size": 4.1}}}]}